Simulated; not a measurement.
{"property": "nucleation of a metal on a surface: a small cluster, flat against heaped", "metal": "Cu", "atoms": 4, "substrate": "bare InP(110)", "series": ["Cu clusters on bare InP(110), by the number of atoms", "Clusters of 4 atoms on bare InP(110), by the metal", "Clusters of 4 Cu atoms, by the substrate"], "slab": "The slab was cut from the bulk crystal, with 5 atomic layers and a bare, relaxed back. The lowest 2 are held. Its cell has 60 atoms.", "method": "Plane-wave PAW DFT, with a dipole correction, a 2×2 k-mesh shifted off Γ and 0.03 eV of Gaussian smearing, from which the energies are extrapolated to none. r²SCAN+rVV10 (cutoff 450 eV) chose the structures. PBEsol (420 eV) and rev-vdW-DF2 (420 eV) relaxed those again wherever they give a value, with no wider search. All are on r²SCAN+rVV10's lattice. HSE06+D3(BJ) (420 eV) gives single points on r²SCAN+rVV10's structures. In the DFT code each final energy had a search for lower electronic states with collinear spins, which doesn't try every magnetic order. There is no spin–orbit, zero-point or thermal term, and no vibrations were calculated. The free atom is in each method's lowest state, which needn't be the real atom's.", "search": "The learned potentials PET-MAD-S v1.6.0 and PET-OMat-S v1.0.0 (with D3) and a third one relaxed 542 random, grown and altered starts, some of them as deep as the lone adatom, and any that split or came within 4.3 Å of its periodic image was dropped. r²SCAN+rVV10 at 450 eV on a 1×1 k-mesh shifted off Γ began to relax 50 of their low structures, and went on with 12, of which 7 had the full settings. A potential also chose some of the relaxations' steps, but every structure here ends on DFT's own forces (at most 0.06 eV/Å, or 0.08 in the other relaxed methods).", "definitions": "A cluster is heaped if an atom sits on top of others, or stands over 1.2 Å above one and clearly further from the slab, so an upright one counts. Any other is called flat, and can be tilted, puckered or even three-dimensional. Either may be a saddle. One under which a bond of the slab has parted counts apart, as reacted. Reactions, alloying and defects weren't searched for. But for their difference, the energies are of the lower of flat and heaped, and a positive binding is a gain.", "known_errors": "This method missed our own marks against measurements. In r²SCAN+rVV10, dimers' binding on metals had a median error of 47% (0.09 eV; always guessing the measured median gives 34%), too strong in 6 of 14, with the right sign in 10 of 11 changes over 0.1 eV. Lone atoms' binding, nearly all on metals, had a median error of 26% (0.53 eV; always guessing the measured median gives 15%), too strong in 21 of 26, with the right sign in 48 of 62 changes over 0.1 eV. Whether the flat cluster of six is the lower gave the observed wetting in 50 of 59 pairs, and wrongly said 'wets' in 9 and 'does not wet' in 0, while guessing that metals alone are wetted gets 50. No nitride, silica or passivated face was among these. A search of twice the effort from another seed, on 25 random pairs of this sort, ended over 0.1 eV lower for 8 of 129 structures and as much higher for 1 (by at most 1.2 eV, or 11% of that one's binding against free atoms). It found 6 forms that the first hadn't, and missed 3. With a denser mesh (and a metal one layer thicker) or a wider sheet, the binding per atom of 12 clusters of four against free atoms moved by at most 0.09 eV (2%). Heaped less flat moved by at most 0.11 eV (10% of its mean size), but for one case whose new search missed the lowest heap, by 2.0 eV.", "doubts": ["Some of these results are doubtful; see the notes after them."], "note": "Its heaped form reaches 2.3 Å deeper than the flat one, into the surface or a hollow of it, and so isn't a mound on top.", "energies_eV": {"heaped less flat, for the whole cluster (positive if flat is lower)": {"r²SCAN+rVV10": -0.35, "PBEsol": -0.47, "rev-vdW-DF2": -0.35, "HSE06+D3(BJ)": -0.52}, "binding per atom, against lone adatoms": {"r²SCAN+rVV10": 0.53, "PBEsol": 0.52, "rev-vdW-DF2": 0.59, "HSE06+D3(BJ)": 0.58}, "binding of the last atom, against a lone adatom": {"r²SCAN+rVV10": 0.91, "PBEsol": 0.97, "rev-vdW-DF2": 0.96}, "energy per atom over the bulk metal": {"r²SCAN+rVV10": 0.85, "PBEsol": 0.75, "rev-vdW-DF2": 0.71}, "binding per atom, against free atoms": {"r²SCAN+rVV10": 3.29, "PBEsol": 3.32, "rev-vdW-DF2": 2.89, "HSE06+D3(BJ)": 2.91}, "binding against two clusters, of 2 and 2 atoms": {"r²SCAN+rVV10": 0.35, "PBEsol": 0.54, "rev-vdW-DF2": 0.27, "HSE06+D3(BJ)": 0.27}}, "agreement_on_the_sign": {"heaped less flat, for the whole cluster (positive if flat is lower)": "all 4 methods agree", "binding per atom, against lone adatoms": "all 4 methods agree"}, "reacted_over_the_lowest_intact_in_r²SCAN+rVV10_eV": -1.76, "structures_in_r²SCAN+rVV10": {"surface_cell_ang": [[12.49, 0.0], [0.0, 11.77]], "flat": {"shape": "planar", "raised_atoms": 0, "distances_between_neighbours_ang": [2.28, 2.4, 2.47, 2.53], "each_atom's_nearest_in_the_slab_ang": ["P 2.23", "P 2.19", "P 2.62, In 2.73", "P 2.24, In 2.48"], "heights_over_the_clean_slab's_highest_atom_but_H_ang": [0.62, 0.79, 0.67, 1.09], "largest_move_of_a_slab_atom_but_H_ang": 0.79, "bader_charge_e": 0.22, "atoms'_Hirshfeld_moments_muB": [0.0, 0.0, 0.0, 0.0], "moment_of_the_cell_muB": 0.0, "highest_filled_and_lowest_empty_level_on_the_mesh_from_the_vacuum_eV": [-5.11, -3.86], "binding_within_the_cluster_lifted_off_and_frozen_eV": 5.94, "binding_of_that_frozen_cluster_to_the_slab_eV": 6.86, "distance_to_its_periodic_image_ang": 7.6, "atoms_from_its_middle_ang": ["Cu -2.63 -0.62 -0.17", "Cu -0.24 -0.53 -0.01", "Cu 2.22 -0.39 -0.13", "Cu 0.65 1.54 0.30"], "nearest_slab_atoms_ang": ["P 0.13 -2.49 -0.93", "P -3.94 -2.29 -0.84", "P 0.29 3.52 -0.69", "In 2.54 2.09 -1.22", "P 4.14 -2.06 -0.77", "In -1.74 1.78 -0.86", "P 2.30 0.47 -3.18", "In 0.21 -1.02 -3.13", "In -3.87 -1.00 -3.13", "P -1.82 0.49 -3.13"]}, "heaped": {"shape": "planar", "raised_atoms": 1, "distances_between_neighbours_ang": [2.48, 2.48, 2.91], "each_atom's_nearest_in_the_slab_ang": ["P 2.29, In 2.56", "P 2.30, P 2.43, P 2.44", "P 2.28", "P 2.31, In 2.56"], "heights_over_the_clean_slab's_highest_atom_but_H_ang": [0.63, -1.66, 0.62, 0.62], "largest_move_of_a_slab_atom_but_H_ang": 0.95, "bader_charge_e": 0.51, "atoms'_Hirshfeld_moments_muB": [0.0, 0.0, 0.0, 0.0], "moment_of_the_cell_muB": 0.0, "highest_filled_and_lowest_empty_level_on_the_mesh_from_the_vacuum_eV": [-5.01, -3.82], "binding_within_the_cluster_lifted_off_and_frozen_eV": 4.01, "binding_of_that_frozen_cluster_to_the_slab_eV": 9.14, "distance_to_its_periodic_image_ang": 7.7, "atoms_from_its_middle_ang": ["Cu 2.41 -0.74 0.58", "Cu -0.02 1.66 -1.71", "Cu 0.01 -0.15 0.56", "Cu -2.39 -0.77 0.57"], "nearest_slab_atoms_ang": ["P -0.04 -2.31 -0.13", "P 4.01 -2.24 -0.08", "P -0.03 3.30 -0.10", "P -4.06 -2.23 -0.07", "P 1.99 0.48 -2.41", "P -2.04 0.48 -2.41", "In 2.08 1.74 0.07", "In -2.13 1.72 0.07", "In -0.03 -1.12 -2.49", "In -0.03 4.69 -2.21", "In -2.11 -3.67 -0.74", "In 2.04 -3.66 -0.73", "P -0.03 3.39 -4.45"]}, "reacted": {"shape": "planar", "distances_between_neighbours_ang": [2.4, 2.47, 2.5, 2.59], "each_atom's_nearest_in_the_slab_ang": ["P 2.23, P 2.25", "P 2.19, P 2.25", "P 2.30, P 2.32", "P 2.21, P 2.29, P 2.29"], "heights_over_the_clean_slab's_highest_atom_but_H_ang": [-1.0, 0.27, -1.01, -0.8], "slab_bonds_parted": {"In–P": 3}, "largest_move_of_a_slab_atom_but_H_ang": 3.24, "bader_charge_e": 0.87, "atoms'_Hirshfeld_moments_muB": [0.0, 0.0, 0.0, 0.0], "moment_of_the_cell_muB": 0.0, "highest_filled_and_lowest_empty_level_on_the_mesh_from_the_vacuum_eV": [-4.63, -3.39], "distance_to_its_periodic_image_ang": 7.6, "atoms_from_its_middle_ang": ["Cu -2.14 -0.48 -0.36", "Cu -1.00 1.21 0.90", "Cu 0.36 -0.59 -0.37", "Cu 2.78 -0.13 -0.17"], "nearest_slab_atoms_ang": ["P 1.18 1.28 0.67", "P 2.94 -1.84 -1.56", "P -1.04 -1.87 -1.71", "P -3.23 1.21 0.64", "P 4.70 0.99 0.39", "In -0.84 -2.55 1.52", "In 1.03 -3.48 -1.67", "In -3.24 -3.28 -1.60", "In -5.43 0.10 0.13"]}}, "states_in_HSE06+D3(BJ)": {"flat": {"moment_of_the_cell_muB": 0.0, "highest_filled_and_lowest_empty_level_on_the_mesh_from_the_vacuum_eV": [-5.21, -3.61]}, "heaped": {"moment_of_the_cell_muB": 0.0, "highest_filled_and_lowest_empty_level_on_the_mesh_from_the_vacuum_eV": [-5.17, -3.59]}, "clean slab": {"band_edges_from_the_vacuum_on_a_2x2_mesh_through_Gamma_eV": [-5.6, -3.9]}, "D3's_part_of_heaped_less_flat_which_can_jump_with_coordination_eV": -0.16}, "lone_adatom": {"binding_against_the_free_atom_eV": {"r²SCAN+rVV10": 2.75, "PBEsol": 2.81, "rev-vdW-DF2": 2.3, "HSE06+D3(BJ)": 2.33}, "in_r²SCAN+rVV10": {"each_atom's_nearest_in_the_slab_ang": ["P 2.31, P 2.37, P 2.51"], "heights_over_the_clean_slab's_highest_atom_but_H_ang": [-2.14], "largest_move_of_a_slab_atom_but_H_ang": 0.83, "bader_charge_e": 0.19, "atoms'_Hirshfeld_moments_muB": [0.0], "moment_of_the_cell_muB": 1.0, "highest_filled_and_lowest_empty_level_on_the_mesh_from_the_vacuum_eV": [-4.79, -3.99]}}, "free_atom's_unpaired_electrons": {"r²SCAN+rVV10": 1.0, "PBEsol": 1.0, "rev-vdW-DF2": 1.0, "HSE06+D3(BJ)": 1.0}, "bulk_metal_cohesive_energy_eV": {"r²SCAN+rVV10": 4.14, "PBEsol": 4.08, "rev-vdW-DF2": 3.6}, "clean_slab_in_r²SCAN+rVV10": {"band_edges_from_the_vacuum_on_a_2x2_mesh_through_Gamma_eV": [-5.41, -4.07]}, "other_runs": "Those of the lone adatom, the clean slab and the other references are in this pair's record of two atoms, and each smaller cluster's in its own.", "notes_on_the_results": {"doubts": ["The lone adatom lies 2.1 Å below the slab's highest atom but H, and so in the surface or a hollow of it.", "Under the flat cluster of 3, a slab atom over 4.5 Å away moved by 0.7 Å, so its energy may include a change of the surface itself.", "An atom of the flat cluster of 3 lies 1.4 Å below the slab's highest atom but H, and so in the surface or a hollow of it.", "An atom of the heaped cluster of 3 lies 2.0 Å below the slab's highest atom but H, and so in the surface or a hollow of it.", "An atom of the heaped cluster lies 1.7 Å below the slab's highest atom but H, and so in the surface or a hollow of it.", "In r²SCAN+rVV10 the lone adatom has sunk into the surface, while 3 of the 4 atoms of the cluster that the energies use lie over 1.5 Å higher. So its bindings against lone adatoms include the cost of bringing those up, and don't say how atoms bind when they meet on top of the surface.", "The lowest cluster of 2 lies at another depth than this size's, by over 1.5 Å. So a binding that counts from such a one includes a change of place, and can be large and of either sign.", "The lone adatom is only metastable. A separate search found one that stretches or opens a bond of the surface, and is more strongly bound by 0.18 eV in r²SCAN+rVV10 (6% of its binding).", "With 2, 3 and 4 Cu a reacted structure lies lower in r²SCAN+rVV10, so the intact ones that the energies use are only metastable."]}, "run_times": ["relaxations with a learned potential, and not DFT, 5 runs (64 atoms): 1 to 18 s each on one shared H100.", "search for a cluster's structures on the learned potential PET-MAD-S v1.6.0 (64 atoms): 411 s on 8 vCPUs (AMD EPYC).", "search for a cluster's structures on the learned potential PET-OMat-S v1.0.0 (64 atoms): 294 s on 8 vCPUs (Intel Xeon).", "r²SCAN+rVV10 points of a first look at a cluster, in the DFT code, 8 runs (64 atoms): 76 to 212 s each on 8 vCPUs (AMD EPYC, Intel Xeon).", "r²SCAN+rVV10 points of a first look at a cluster (first steps chosen on PET-MAD-S v1.6.0, corrected to them), in the DFT code, 14 runs (64 atoms): 92 to 274 s each on 8 vCPUs (AMD EPYC, Intel Xeon).", "r²SCAN+rVV10 points of a first look at a cluster (first steps chosen on PET-OMat-S v1.0.0, corrected to them), in the DFT code, 10 runs (64 atoms): 94 to 301 s each on 8 vCPUs (AMD EPYC, Intel Xeon).", "r²SCAN+rVV10 points that relax a cluster (first steps chosen on PET-MAD-S v1.6.0, corrected to them), in the DFT code, 4 runs (64 atoms): 44 to 149 s each on 8 vCPUs (Intel Xeon).", "r²SCAN+rVV10 points that relax a cluster, in the DFT code, 2 runs (64 atoms): 49 to 154 s each on 8 vCPUs (Intel Xeon).", "r²SCAN+rVV10 points that relax a cluster (first steps chosen on PET-OMat-S v1.0.0, corrected to them), in the DFT code, 2 runs (64 atoms): 42 to 241 s each on 8 vCPUs (AMD EPYC, Intel Xeon).", "r²SCAN+rVV10 points that relax a cluster, with the search for lower states, in the DFT code, 2 runs (64 atoms): 174 to 285 s each on 16 vCPUs (AMD EPYC).", "r²SCAN+rVV10 points that relax a cluster, with the search for lower states (first steps chosen on PET-MAD-S v1.6.0, corrected to them), in the DFT code, 3 runs (64 atoms): 125 to 828 s each on 16 vCPUs (AMD EPYC, Intel Xeon).", "r²SCAN+rVV10 points that relax a cluster, with the search for lower states (first steps chosen on PET-OMat-S v1.0.0, corrected to them), in the DFT code (64 atoms): 152 s on 16 vCPUs (AMD EPYC).", "search for a cluster's structures at the lone adatom's depth, on the learned potential PET-MAD-S v1.6.0, 3 runs (64 atoms): 92 to 176 s each on 16 vCPUs (AMD EPYC, Intel Xeon).", "search for a cluster's structures at the lone adatom's depth, on the learned potential PET-OMat-S v1.0.0, 3 runs (64 atoms): 79 to 115 s each on 16 vCPUs (AMD EPYC, Intel Xeon).", "r²SCAN+rVV10 points of a first look at a cluster (first steps chosen on PET-MAD-S v1.6.0, corrected to them), in the DFT code, 7 runs (64 atoms): 17 to 36 s each on one H100.", "r²SCAN+rVV10 points of a first look at a cluster (first steps chosen on PET-OMat-S v1.0.0, corrected to them), in the DFT code, 9 runs (64 atoms): 17 to 25 s each on one H100.", "r²SCAN+rVV10 points that relax a cluster (first steps chosen on PET-OMat-S v1.0.0, corrected to them), in the DFT code (64 atoms): 27 s on one H100.", "r²SCAN+rVV10 points that relax a cluster, with the search for lower states (first steps chosen on PET-OMat-S v1.0.0, corrected to them), in the DFT code (64 atoms): 29 s on one H100.", "PBEsol points that relax a cluster, with the search for lower states, in the DFT code (64 atoms): 105 s on 16 vCPUs (AMD EPYC).", "rev-vdW-DF2 points that relax a cluster, with the search for lower states, in the DFT code (64 atoms): 357 s on 16 vCPUs (Intel Xeon).", "HSE06+D3(BJ) single point of a cluster on its slab, with the search for lower states, in the DFT code, 2 runs (64 atoms): 34 to 36 s each on one H200.", "r²SCAN+rVV10 single points of a cluster lifted off its slab, with the search for lower states, in the DFT code, 2 runs (4 atoms): 105 to 393 s each on 8 vCPUs (Intel Xeon).", "PBEsol points that relax a cluster, with the search for lower states (first steps chosen on PET-OMat-S v1.0.0, corrected to them), in the DFT code (64 atoms): 156 s on 16 vCPUs (AMD EPYC).", "rev-vdW-DF2 points that relax a cluster, with the search for lower states (first steps chosen on PET-OMat-S v1.0.0, corrected to them), in the DFT code (64 atoms): 173 s on 16 vCPUs (Intel Xeon).", "r²SCAN+rVV10 points that relax a cluster, with the search for lower states, in the DFT code, 2 runs (64 atoms): 23 to 52 s each on one H100."]}